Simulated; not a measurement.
{"material": "Al", "structure_type": "fcc", "space_group": "Fm-3m (225)", "method": "Plane-wave PAW DFT, on a perfect, fully ordered crystal. r²SCAN, PBEsol and RPBE each relaxed it at 0 K within its space group, and searched its primitive cell for a lower electronic or magnetic state. Each keeps its own lattice. The main method is r²SCAN, whose lattice and moments any further method takes, with no such search. Spin–orbit coupling is left out unless it's named. The values are thermal means at 295 K over the interpolated bands' Fermi surface, of both spins. ρλ is the resistivity times the mean free path if every state has the same path, and at equal specularity and reflection a lower one usually means that walls and grain boundaries cost less. Its mean is that of the mean conductivity. The ballistic conductance is per area of the named plane. Sheets are counted in the double-zone scheme where the space group sticks bands together. These values have no lab check of their own.", "conventional_cell_by_method": {"r²SCAN": {"a_A": 3.9947}, "PBEsol": {"a_A": 4.0147}, "RPBE": {"a_A": 4.0656}}, "primitive_cell_in_r²SCAN": {"vectors_A": [[0.0, 1.9973, 1.9973], [1.9973, 0.0, 1.9973], [1.9973, 1.9973, 0.0]], "fractional_sites": [["Al", 0.0, 0.0, 0.0]]}, "by_method": {"r²SCAN": {"rho_lambda_1e-16_ohm_m2": 5.31, "ballistic_conductance_1e15_S_m2": {"(001)": 1.47, "(110)": 1.37, "(111)": 1.4, "mean over all planes": 1.41}, "area_of_both_spins_per_A2": 57.6, "mean_speed_1e5_m_s": 16.7, "states_per_eV_and_atom": 0.375}, "PBEsol": {"rho_lambda_1e-16_ohm_m2": 5.04, "ballistic_conductance_1e15_S_m2": {"(001)": 1.54, "(110)": 1.45, "(111)": 1.47, "mean over all planes": 1.49}, "area_of_both_spins_per_A2": 60.7, "mean_speed_1e5_m_s": 15.9, "states_per_eV_and_atom": 0.404}, "RPBE": {"rho_lambda_1e-16_ohm_m2": 5.09, "ballistic_conductance_1e15_S_m2": {"(001)": 1.52, "(110)": 1.44, "(111)": 1.46, "mean over all planes": 1.47}, "area_of_both_spins_per_A2": 60.1, "mean_speed_1e5_m_s": 15.9, "states_per_eV_and_atom": 0.412}, "r²SCAN with spin–orbit coupling": {"rho_lambda_1e-16_ohm_m2": 5.32, "ballistic_conductance_1e15_S_m2": {"(001)": 1.46, "(110)": 1.37, "(111)": 1.4, "mean over all planes": 1.41}, "area_of_both_spins_per_A2": 57.5, "mean_speed_1e5_m_s": 16.6, "states_per_eV_and_atom": 0.374}, "LAK": {"rho_lambda_1e-16_ohm_m2": 5.42, "ballistic_conductance_1e15_S_m2": {"(001)": 1.44, "(110)": 1.34, "(111)": 1.37, "mean over all planes": 1.38}, "area_of_both_spins_per_A2": 56.4, "mean_speed_1e5_m_s": 17.0, "states_per_eV_and_atom": 0.363}, "TASK": {"rho_lambda_1e-16_ohm_m2": 6.06, "ballistic_conductance_1e15_S_m2": {"(001)": 1.3, "(110)": 1.19, "(111)": 1.23, "mean over all planes": 1.24}, "area_of_both_spins_per_A2": 50.5, "mean_speed_1e5_m_s": 18.4, "states_per_eV_and_atom": 0.278}, "HSE06": {"rho_lambda_1e-16_ohm_m2": 5.2, "ballistic_conductance_1e15_S_m2": {"(001)": 1.5, "(110)": 1.4, "(111)": 1.43, "mean over all planes": 1.44}, "area_of_both_spins_per_A2": 58.8, "mean_speed_1e5_m_s": 17.9, "states_per_eV_and_atom": 0.35}}, "mean_rho_lambda": {"range_across_methods_as_percent_of_their_mean": 19.0, "over_copper's_in_the_same_functional": {"r²SCAN": 0.807, "PBEsol": 0.772, "RPBE": 0.735, "r²SCAN with spin–orbit coupling": 0.808, "LAK": 0.822, "TASK": 0.922, "HSE06": 0.789}}, "sheets_in_r²SCAN_at_0_K_with_at_least_1_percent_of_the_area": [{"copies": 1, "form": "closed, around holes", "percent_of_the_area": 87.0, "mean_speed_1e5_m_s": 17.8}, {"copies": 12, "form": "closed, around electrons", "percent_of_the_area": 10.0, "mean_speed_1e5_m_s": 8.28}, {"copies": 6, "form": "closed, around electrons", "percent_of_the_area": 2.6, "mean_speed_1e5_m_s": 7.46}], "percent_of_the_projected_states_within_0.1_eV_of_the_Fermi_level_in_r²SCAN": {"Al s": 30, "Al p": 62, "Al d": 7}, "run_times": ["r²SCAN relaxation of the crystal, with a search for lower electronic states, in the DFT code (1 atoms): 12 s on 16 vCPUs (AMD EPYC).", "PBEsol relaxation of the crystal, with a search for lower electronic states, in the DFT code (1 atoms): 6 s on 32 vCPUs (AMD EPYC).", "RPBE relaxation of the crystal, with a search for lower electronic states, in the DFT code (1 atoms): 7 s on 32 vCPUs (AMD EPYC).", "r²SCAN Fermi surface, in the DFT code (1 atoms): 6 s on 16 vCPUs (AMD EPYC).", "PBEsol Fermi surface, in the DFT code (1 atoms): 4 s on 16 vCPUs (AMD EPYC).", "RPBE Fermi surface, in the DFT code (1 atoms): 4 s on 16 vCPUs (AMD EPYC).", "r²SCAN with spin–orbit coupling Fermi surface, in the DFT code (1 atoms): 5 s on 16 vCPUs (AMD EPYC).", "LAK Fermi surface, in the DFT code (1 atoms): 4 s on 16 vCPUs (AMD EPYC).", "TASK Fermi surface, in the DFT code (1 atoms): 4 s on 16 vCPUs (AMD EPYC).", "HSE06 Fermi surface, in the DFT code (1 atoms): 4 s on 16 vCPUs (AMD EPYC)."]}